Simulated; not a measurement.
{"series": "Adsorption of the compounds MCl5 on bare monoclinic HfO₂(001)", "what_changes": "the central atom M", "about": "These values are gathered from the members' own records, and the series may have further members that aren't given here. A pair of members is compared in the methods that have both. The methods disagree on it if two put it in opposite orders, each by more than any stated margin, and it's otherwise too close to tell if one is within that margin. Signs are counted likewise. A percentage is null where the mean size is within the margin. Agreement between methods doesn't show that they're right.", "quantities": [{"quantity": "adsorption energy, in eV", "methods_and_checks": ["Plane-wave PAW DFT, with one adsorbate in a periodic slab's cell. A learned potential proposed the poses, r²SCAN+rVV10 relaxed the best, and the other functionals took its lowest structure, which they relaxed again on metals and left as it was elsewhere, so another form may be lower in them. Each value is for the lowest structure found in which the adsorbate stays whole, counted from the clean slab and the free adsorbate, and is negative for binding. A member that reacted in every start, or in effect in its lowest structure, is missing. Reactions weren't searched for and no barrier was calculated, so a member with no remark on a lower product may be only metastable too. Members can also differ in their cell, as each one's coverage shows, and unlike surfaces in their slab's thickness and in how fully they're ended."], "members": [{"member": "MoCl5", "note": "0.9 per nm²; Mo bonded to the surface's O at 1.78 Å; counted from a metastable form of the clean slab; its class is unchecked against measurements", "r²SCAN+rVV10": -3.83, "rev-vdW-DF2": -3.12, "RPBE-D3": -2.62, "HSE06-D3": -3.98, "ωB97M-V": -4.03}, {"member": "TaCl5", "note": "0.9 per nm²; Ta bonded to the surface's O at 1.88 Å; counted from a metastable form of the clean slab; the search also met a lower product of a reaction, at -4.62 eV in r²SCAN+rVV10; its class is unchecked against measurements", "r²SCAN+rVV10": -3.53, "rev-vdW-DF2": -2.86, "RPBE-D3": -2.37, "HSE06-D3": -3.75, "ωB97M-V": -3.71}, {"member": "WCl5", "note": "0.9 per nm²; W bonded to the surface's O at 1.81 Å; counted from a metastable form of the clean slab; the search also met a lower product of a reaction, at -4.82 eV in r²SCAN+rVV10; its class is unchecked against measurements", "r²SCAN+rVV10": -3.91, "rev-vdW-DF2": -3.19, "RPBE-D3": -2.66, "HSE06-D3": -4.09, "ωB97M-V": -4.12}], "agreement": {"margin": 0.05, "all methods": {"on_each_member's_sign": {"agree": 3, "disagree": 0}, "on_each_pair's_order": {"agree": 2, "disagree": 0, "too_close_to_tell": 1}}, "rev-vdW-DF2 against r²SCAN+rVV10": {"on_each_member's_sign": {"agree": 3, "disagree": 0}, "on_each_pair's_order": {"agree": 3, "disagree": 0}, "mean_difference": 0.7, "mean_absolute_difference_as_percent_of_the_mean_size": 18.6, "mean_absolute_difference_in_changes_between_members_as_percent_of_their_mean_size": 13.2}, "RPBE-D3 against r²SCAN+rVV10": {"on_each_member's_sign": {"agree": 3, "disagree": 0}, "on_each_pair's_order": {"agree": 2, "disagree": 0, "too_close_to_tell": 1}, "mean_difference": 1.21, "mean_absolute_difference_as_percent_of_the_mean_size": 32.1, "mean_absolute_difference_in_changes_between_members_as_percent_of_their_mean_size": 23.7}, "HSE06-D3 against r²SCAN+rVV10": {"on_each_member's_sign": {"agree": 3, "disagree": 0}, "on_each_pair's_order": {"agree": 3, "disagree": 0}, "mean_difference": -0.183, "mean_absolute_difference_as_percent_of_the_mean_size": 4.9, "mean_absolute_difference_in_changes_between_members_as_percent_of_their_mean_size": 18.4}, "ωB97M-V against r²SCAN+rVV10": {"on_each_member's_sign": {"agree": 3, "disagree": 0}, "on_each_pair's_order": {"agree": 3, "disagree": 0}, "mean_difference": -0.197, "mean_absolute_difference_as_percent_of_the_mean_size": 5.2, "mean_absolute_difference_in_changes_between_members_as_percent_of_their_mean_size": 7.9}}}]}